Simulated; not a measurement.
{"formula": "CaAg3Al2", "space_group": "Cmmm", "property": "plasma frequency and Fermi velocity", "method": {"name": "r²SCAN", "program": "The DFT code and BoltzTraP2 26.3.1", "known_error": "In our tests on 28 metals, its plasma frequencies missed the measured ones by 13% in the median and were mostly too high, most of all in the magnets Fe and FeSn, at 1.7 and 2.6 times the measured."}, "notes": ["BoltzTraP2 interpolated the bands from 1936 irreducible k-points. The sums over the Fermi surface are at 300 K, without spin–orbit coupling. The plasma frequency is Drude's, unscreened. All electrons are taken to have one mean free path λ, which isn't calculated. Correlations that make electrons heavier are left out."], "caution": "The crystal's structure or ground state is in some doubt; see the notes after the results.", "values": {"plasma_frequency_eV": 5.46, "rms_fermi_velocity_1e5_m_per_s": 8.37, "resistivity_times_mean_free_path_1e-16_ohm_m2": 14.8, "lowest_plasma_frequency_eV": 4.93, "highest_plasma_frequency_eV": 5.98, "resistivity_times_mean_free_path_along_best_axis_1e-16_ohm_m2": 12.7, "resistivity_times_mean_free_path_along_worst_axis_1e-16_ohm_m2": 17.5}, "structure": {"cell": {"a": 5.371, "b": 9.7, "c": 4.498}, "sites": [["Ca", "2a", 0, 0, 0], ["Ag", "2c", 0.5, 0, 0.5], ["Ag", "4i", 0, 0.3192, 0], ["Al", "4f", 0.25, 0.25, 0.5]], "relaxed_in": "r²SCAN", "starting_structure": "a guess, made by putting other elements into another crystal's structure, and relaxing or resizing it with learned potentials"}, "ground_state": {"method": "r²SCAN", "program": "dft", "energy_above_hull_meV_per_atom": 0, "magnetic_order": "none"}, "notes_on_the_results": {"notes": ["The plasma frequency is 5.98 eV along c, 5.42 along a and 4.93 along b, with a root mean square of 5.46. On their own k-mesh, these sums have 0.32 states per eV and atom at the Fermi level.", "The resistivity times λ is 12.7 × 10⁻¹⁶ Ω m² along c, 14.9 along a and 17.5 along b, with a harmonic mean of 14.8.", "The remaining notes are on the crystal's structure and ground state.", "Learned potentials relaxed some other structures of this formula and put them higher, and DFT didn't calculate them, so one may still be lower."]}, "run_times": {"this_property": ["r²SCAN single point with band energies (6 atoms, 360 k-points, bands at 120 k-points): 16 s on 4 vCPUs (AMD EPYC).", "r²SCAN single point with band energies, 7 runs (6 atoms, 360 k-points): from 9 s (bands at 744 k-points) to 12 s (bands at 968 k-points) on 16 vCPUs, summing to 76 s.", "BoltzTraP2, band interpolation and Boltzmann transport, 4 runs (6 atoms, 4 bands): from 8 s (120 irreducible k-points) to 23 s (1,936 irreducible k-points) on 4 vCPUs (AMD EPYC), summing to 49 s.", "Together these used 25 vCPU-minutes."]}}